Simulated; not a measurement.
{"subject": "Segregation of Re to the Σ5 (210)[001] symmetric tilt boundary of W (bcc)", "series": ["Guests at the Σ5 (210)[001] symmetric tilt boundary of W (bcc), in which the guest changes", "Re at the grain boundaries of W (bcc), in which the boundary changes", "Re at the Σ5 (210)[001] symmetric tilt boundary of bcc metals, in which the host changes"], "method": "Plane-wave PAW r²SCAN, at a cutoff of 420 eV, with no spin–orbit coupling, zero-point energy or entropy. The periodic cell has 146 sites and one guest for every 0.90 nm² of the boundary, 7.1 Å from its images. Its size is fixed, and its second boundary, whose atoms are held, is 13.2 Å away. The learned potential PET-MAD proposed forms at the boundary from 38 starts. r²SCAN relaxed 8 of those forms, mostly the likeliest to be lowest. The perfect crystal, in a cell of 128 sites, was searched likewise. The starts had the guest both on sites and in holes, and an atom that it replaces goes to the perfect crystal. A guest beside a vacancy wasn't tried, and a large one may lie lower there. Relaxations ran to 0.015 eV/Å, looser than the program's default, on 4 k-points with a Gaussian smearing of 0.25 eV. Each energy is a single point on 24 k-points, at a smearing of 0.15 eV, with a search for lower electronic states, extrapolated to no smearing. In those the program solves a few k-points and interpolates to the rest, which isn't its default, and the search's trials take a coarser mesh. The other cells' meshes are about as dense. The other methods are such single points on r²SCAN's lowest structures, scaled to their own volume of W: PBEsol (330 eV, lengths × 0.9952) and RPBE (330 eV, lengths × 1.0091). Neighbours are an element's atoms up to 1.25 times as far as its nearest. A segregation energy is a form's energy less that of the guest's lowest form in the perfect crystal, so a negative one means that the boundary binds it. Whether the guest would dissolve or precipitate isn't tested.", "known_errors": "In our tests on 14 cases in metals, twice the area moved the lowest segregation energy by 0.04 eV on average (6% of the mean size, and at most 0.20 eV), and the change in the work of separation by 0.05 eV on average (5% of the mean size, and at most 0.39 eV). Harder searches on other potentials found a form over 0.05 eV lower, in the bulk or at the boundary, in none of 40 random cases, and on the faces in 1 of 40.", "lab_check": "This sort missed its lab check, of segregation energies in metals. Differences between guests' enthalpies in one metal were off by 0.43 eV, or 139% of their measured size. The median of three of our higher-energy boundaries stood for a polycrystal. Ours is the lowest site's energy at 0 K, while a measurement is made hot, and averages over many sites.", "clean_boundary": {"method": "r²SCAN", "crystal": "bcc", "sigma": 5, "disorientation_deg": 36.87, "energy_J_m2": 2.856, "excess_volume_A": 0.3, "work_of_separation_J_m2": 5.21, "roomiest_hole_radius_A": 2.09, "roomiest_hole_radius_in_the_bulk_A": 1.77, "repeat_in_coincidence_cells": 4, "found_by": "A search of 7,752 trials on interatomic potentials, ranked by the learned PET-MAD, varied the grains' slide, the boundary's number of atoms and its repeat, at the crystal's composition. r²SCAN relaxed the lowest candidates, and this is the lowest of those that ended soundly, or the simplest that ties with it. Another form lies within 3% of its energy."}, "in_the_perfect_crystal": [{"form": "in place of W", "r²SCAN": {"site_without_the_guest": {"neighbours": "14 W at a mean 2.92 Å", "Voronoi_volume_A3": 15.9}, "guest_to_neighbours_A": {"W": [2.74, 2.74, 2.74, 2.74, 2.74, 2.74, 2.74, 2.74, 3.16, 3.16, 3.16, 3.16, 3.16, 3.16]}, "guest_Voronoi_volume_A3": 15.8, "largest_move_of_the_host_A": 0.01, "guest_Bader_charge_e": -0.71}}], "at_the_boundary": [{"form": "in place of W, 0.3 Å from the plane", "such_places_per_nm2": 2.23, "r²SCAN": {"site_without_the_guest": {"neighbours": "9 W at a mean 2.74 Å", "Voronoi_volume_A3": 16.1}, "guest_to_neighbours_A": {"W": [2.5, 2.56, 2.62, 2.65, 2.75, 2.75, 2.79, 2.91, 2.98]}, "guest_Voronoi_volume_A3": 15.8, "largest_move_of_the_host_A": 0.07, "guest_Bader_charge_e": -0.73, "segregation_energy_eV": -0.57}}, {"form": "in place of W, on the plane", "such_places_per_nm2": 2.23, "r²SCAN": {"site_without_the_guest": {"neighbours": "9 W at a mean 2.77 Å", "Voronoi_volume_A3": 16.8}, "guest_off_that_site_A": 0.45, "guest_to_neighbours_A": {"W": [2.51, 2.55, 2.62, 2.67, 2.72, 2.75, 2.79, 2.91, 2.98]}, "guest_Voronoi_volume_A3": 15.8, "largest_move_of_the_host_A": 0.5, "guest_Bader_charge_e": -0.73, "segregation_energy_eV": -0.54}}, {"form": "in place of W, 1.0 Å from the plane", "such_places_per_nm2": 2.23, "r²SCAN": {"site_without_the_guest": {"neighbours": "11 W at a mean 2.86 Å", "Voronoi_volume_A3": 16.5}, "guest_to_neighbours_A": {"W": [2.62, 2.62, 2.65, 2.66, 2.71, 2.76, 2.76, 3.01, 3.04, 3.18, 3.2]}, "guest_Voronoi_volume_A3": 16.2, "largest_move_of_the_host_A": 0.08, "guest_Bader_charge_e": -0.7, "segregation_energy_eV": -0.51}}, {"form": "in place of W, 1.1 Å from the plane", "such_places_per_nm2": 2.23, "r²SCAN": {"site_without_the_guest": {"neighbours": "12 W at a mean 2.88 Å", "Voronoi_volume_A3": 16.1}, "guest_to_neighbours_A": {"W": [2.61, 2.66, 2.67, 2.67, 2.72, 2.73, 2.88, 2.94, 3.08, 3.13, 3.14, 3.17]}, "guest_Voronoi_volume_A3": 15.9, "largest_move_of_the_host_A": 0.04, "guest_Bader_charge_e": -0.76, "segregation_energy_eV": -0.5}}, {"form": "in place of W, on the plane", "such_places_per_nm2": 1.11, "r²SCAN": {"site_without_the_guest": {"neighbours": "8 W at a mean 2.71 Å", "Voronoi_volume_A3": 16.7}, "guest_to_neighbours_A": {"W": [2.5, 2.5, 2.6, 2.6, 2.74, 2.75, 2.92, 2.93]}, "guest_Voronoi_volume_A3": 16.4, "largest_move_of_the_host_A": 0.05, "guest_Bader_charge_e": -0.64, "segregation_energy_eV": -0.49}}, {"form": "in place of W, 1.1 Å from the plane", "such_places_per_nm2": 2.23, "r²SCAN": {"site_without_the_guest": {"neighbours": "11 W at a mean 2.86 Å", "Voronoi_volume_A3": 16.4}, "guest_to_neighbours_A": {"W": [2.61, 2.64, 2.66, 2.66, 2.71, 2.76, 2.76, 3.02, 3.04, 3.17, 3.21]}, "guest_Voronoi_volume_A3": 16.2, "largest_move_of_the_host_A": 0.37, "guest_Bader_charge_e": -0.7, "segregation_energy_eV": -0.48}}, {"form": "in place of W, 2.5 Å from the plane (the tightest site)", "such_places_per_nm2": 2.23, "r²SCAN": {"site_without_the_guest": {"neighbours": "13 W at a mean 2.87 Å", "Voronoi_volume_A3": 15.5}, "guest_to_neighbours_A": {"W": [2.62, 2.63, 2.65, 2.67, 2.71, 2.72, 2.83, 2.84, 3.05, 3.07, 3.12, 3.14, 3.17]}, "guest_Voronoi_volume_A3": 15.4, "largest_move_of_the_host_A": 0.1, "guest_Bader_charge_e": -0.72, "segregation_energy_eV": -0.44}}, {"form": "in place of W, 1.4 Å from the plane (the roomiest site)", "such_places_per_nm2": 2.23, "r²SCAN": {"site_without_the_guest": {"neighbours": "15 W at a mean 3.09 Å", "Voronoi_volume_A3": 18.7}, "guest_to_neighbours_A": {"W": [2.71, 2.79, 2.83, 2.85, 2.86, 2.89, 2.98, 3.1, 3.16, 3.28, 3.32, 3.35, 3.38]}, "guest_Voronoi_volume_A3": 18.5, "largest_move_of_the_host_A": 0.09, "guest_Bader_charge_e": -0.56, "segregation_energy_eV": 0.0}}], "lowest_form": {"segregation_energy_eV": {"r²SCAN": -0.57, "PBEsol": -0.57, "RPBE": -0.56}, "agreement": "The methods agree on the sign. In r²SCAN, PBEsol and RPBE the boundary binds the guest. They span 0.01 eV, or 2% of the largest."}, "cohesion": {"method": "The cell is parted at the weakest cut that was found for the clean boundary (others may be as weak) by 13 Å of vacuum, with a dipole correction, and relaxed. The change in the work of separation is the guest's energy on the faces less that in its lowest form at the boundary (Rice and Wang's measure), so a positive one strengthens it and a negative one embrittles it. This is ideal brittle parting, with no plasticity, and it matters only as far as the guest gathers there. r²SCAN relaxed 7 of the potential's forms on the faces.", "lab_check": "This sort passed its lab check, of the sign of a guest's effect on cohesion in metals. Most of those measurements are loose, and the size of the change is unchecked.", "with_the_guest_in_its_lowest_form_on_or_just_under_either_face": {"form": "added, 0.6 Å beyond the outermost plane of a face", "r²SCAN": {"guest_to_neighbours_A": {"W": [2.5, 2.53, 2.61, 2.62, 2.9]}, "largest_move_of_the_host_A": 0.16, "guest_Bader_charge_e": -0.76, "change_in_work_function_eV": 0.03, "segregation_energy_eV": -0.49}, "change_in_work_of_separation_eV_per_guest": {"r²SCAN": 0.09, "PBEsol": 0.14, "RPBE": 0.05}, "at_this_coverage": {"r²SCAN": {"J_m2": 0.02, "percent_of_the_clean_work": 0.3}}, "agreement": "In r²SCAN and PBEsol it raises the work of separation of the boundary. In RPBE the value is within 0.05 eV of zero. They span 0.09 eV, or 64% of the largest."}, "with_the_guest_left_where_that_cut_finds_it": {"form": "in place of W, in the outermost plane of a face", "r²SCAN": {"site_without_the_guest": {"neighbours": "7 W at a mean 2.81 Å"}, "guest_to_neighbours_A": {"W": [2.55, 2.55, 2.56, 2.58, 2.91, 3.12]}, "largest_move_of_the_host_A": 0.02, "guest_Bader_charge_e": -0.72, "change_in_work_function_eV": 0.07, "segregation_energy_eV": -0.4}, "change_in_work_of_separation_eV_per_guest": {"r²SCAN": 0.17, "PBEsol": 0.2, "RPBE": 0.15}, "at_this_coverage": {"r²SCAN": {"J_m2": 0.03, "percent_of_the_clean_work": 0.6}}, "agreement": "The methods agree on the sign. In r²SCAN, PBEsol and RPBE it raises the work of this parting, which isn't the easiest. They span 0.05 eV, or 25% of the largest."}}, "structure": {"about": "The lowest form at the boundary, relaxed in r²SCAN, in Å, from the guest outwards. The boundary is normal to z.", "cell": [[12.676, 0.0, 0.0], [0.0, 7.086, 0.0], [0.0, 0.0, 26.468]], "atoms": "Re 0.00 0.00 0.00; W 2.48 0.14 0.33; W -2.54 0.05 0.23; W 0.06 0.32 2.60; W -1.47 0.40 -2.16; W 1.68 0.39 -2.14; W 0.09 -2.37 1.39; W 0.12 2.51 -1.21; W -1.46 -2.41 -0.72; W 1.65 -2.38 -0.71; W 0.10 -1.75 -2.80; W -1.49 2.41 1.75; W 1.62 2.44 1.79; W -3.09 2.48 -1.16; W -1.53 -1.77 3.44; W -3.12 -2.39 1.39; W -3.16 0.37 2.75; W 1.66 -1.76 3.44; W 3.31 2.44 -1.11; W 3.27 -2.38 1.40; W 3.26 0.38 2.82; W 0.11 1.09 -4.19; W -3.04 -1.76 -2.78; W 3.26 -1.76 -2.76; W -1.47 3.19 -3.43; W 1.69 3.19 -3.42; W -4.58 0.37 -2.04; W 4.99 0.04 0.65; W -5.09 0.05 0.50; W 0.06 3.16 4.04; W -1.52 1.07 4.79; W 1.64 1.08 4.81; W -1.47 -1.05 -4.91; W 4.85 0.34 -1.96; W -4.63 -2.38 -0.71; W -3.06 1.09 -4.17; W 1.70 -1.05 -4.89; W 3.29 1.08 -4.14; W 4.84 -2.35 -0.69; W -4.66 2.48 1.86; W 0.06 -1.06 5.52; W 4.81 2.51 1.90; W -3.11 3.17 4.08; W -4.71 -1.76 3.47; W 3.23 3.19 4.10; W 4.83 -1.75 3.48; W 0.11 -3.18 -5.57; W -3.11 -1.06 5.55; W 3.24 -1.06 5.58; W -4.64 3.18 -3.39; W 4.87 3.17 -3.36; W -1.47 1.79 -6.31; W 1.70 1.79 -6.29; W -6.25 2.40 -1.08; W -4.64 -1.05 -4.86; W -4.69 1.08 4.86; W -6.27 -2.42 1.40; W -6.27 0.40 2.87; W 4.82 1.09 4.87; W 4.87 -1.05 -4.84; W -6.22 -1.76 -2.75; W 0.11 -0.33 -7.02; W -3.06 -3.18 -5.56; W 0.07 1.77 6.92; W -1.52 -3.19 6.21; W 3.28 -3.18 -5.54; W 1.65 -3.19 6.22; W -6.23 1.08 -4.11; W -3.06 -0.34 -7.01; W 3.28 -0.33 -6.99; W -3.10 1.78 6.94; W -1.52 -0.34 7.66; W 1.65 -0.34 7.67; W 3.23 1.78 6.97; W -4.64 1.78 -6.26; W 4.87 1.78 -6.23; W -6.27 3.19 4.13; W -1.47 -2.46 -7.70; W 1.70 -2.46 -7.68; W -4.69 -3.19 6.24; W -6.27 -1.06 5.60; W 4.82 -3.19 6.26; W 0.07 -2.47 8.31; W 0.11 2.49 -8.43; W -6.23 -3.19 -5.53; W -4.69 -0.34 7.69; W 4.82 -0.34 7.70; W -3.10 -2.47 8.34; W -3.05 2.48 -8.41; W -4.64 -2.47 -7.65; W 3.23 -2.47 8.36; W -1.47 0.40 -9.18; W 1.70 0.39 -9.15; W 3.28 2.48 -8.38; W -6.22 -0.34 -6.97; W 4.87 -2.46 -7.63; W -1.52 2.47 9.04; W 1.65 2.48 9.06; W -6.27 1.79 7.00; W 0.07 0.37 9.79; W 0.12 -1.75 -9.80; W -4.64 0.38 -9.12; W -3.10 0.38 9.81; W 4.87 0.37 -9.10; W 3.23 0.39 9.83; W -3.07 -1.76 -9.78; W 3.30 -1.76 -9.77; W -4.70 2.48 9.09; W 4.82 2.49 9.12; W -1.50 -1.78 10.44; W -6.23 2.48 -8.36; W 1.63 -1.76 10.45; W -6.27 -2.47 8.39; W 1.75 3.20 -10.50; W -1.48 3.22 -10.59; W 0.07 3.16 11.05; W 0.09 1.16 -11.46; W -4.67 -1.76 10.47; W 4.81 -1.76 10.48; W -6.27 0.40 9.87; W -6.24 -1.77 -9.75; W -4.65 3.18 -10.40; W -3.02 1.12 -11.43; W 4.87 3.16 -10.37; W 3.26 1.09 -11.37; W -3.09 3.18 11.09; W -1.50 -1.17 -11.86; W 1.71 -1.13 -11.84; W 3.18 3.19 11.18; W -1.54 1.06 12.01; W 1.67 1.09 12.06; W 0.07 -1.10 12.51; W -4.67 -1.14 -11.83; W 4.87 -1.10 -11.83; W -3.07 -1.14 12.52; W -6.21 1.06 -11.33; W 3.22 -1.13 12.52; W -4.72 1.12 12.11; W 4.84 1.16 12.15; W -6.27 3.22 11.28; W 1.20 3.53 -13.04; W -1.37 3.53 -13.21; W 3.73 3.53 -12.75; W -3.87 3.42 -12.89; W -6.25 -1.17 12.54; W 6.30 3.53 -12.57"}, "run_times": ["relaxations with the learned potential PET-MAD, which propose the guest's sites, 3 runs (128 to 146 atoms): 61 to 172 s each on 16 vCPUs (AMD EPYC).", "r²SCAN relaxation, 15 runs (128 to 146 atoms): 121 to 803 s each on 8 vCPUs (AMD EPYC, Intel Xeon).", "r²SCAN single point, with a search for lower electronic states, in the DFT code, 10 runs (128 to 146 atoms): 279 to 1,931 s each on 16 vCPUs (AMD EPYC, Intel Xeon).", "r²SCAN single point, with a search for lower electronic states, in the DFT code (128 atoms): 41 s on one H200.", "PBEsol stresses of the perfect crystal, for its lattice, in the DFT code (1 atoms): 4 s on 16 vCPUs (AMD EPYC).", "PBEsol single point, with a search for lower electronic states, in the DFT code, 4 runs (128 to 146 atoms): 81 to 398 s each on 16 vCPUs (AMD EPYC, Intel Xeon).", "RPBE stresses of the perfect crystal, for its lattice, in the DFT code (1 atoms): 5 s on 16 vCPUs (AMD EPYC).", "RPBE single point, with a search for lower electronic states, in the DFT code, 4 runs (128 to 146 atoms): 82 to 410 s each on 16 vCPUs (AMD EPYC).", "r²SCAN relaxation (146 atoms): 380 s on 16 vCPUs (Intel Xeon).", "r²SCAN relaxation, 8 runs (146 to 147 atoms): 14 to 32 s each on one H100.", "r²SCAN single point, with a search for lower electronic states, in the DFT code, 4 runs (146 to 147 atoms): 72 to 79 s each on one H100.", "PBEsol single point, with a search for lower electronic states, in the DFT code, 3 runs (146 to 147 atoms): 26 to 31 s each on one H100.", "RPBE single point, with a search for lower electronic states, in the DFT code, 3 runs (146 to 147 atoms): 30 to 51 s each on one H100."]}